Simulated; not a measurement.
{"formula": "Ti5Ge3C", "space_group": "P6_3/mcm", "property": "orbital make-up of the electronic states", "method": {"name": "r²SCAN, with Löwdin's projections of the states", "program": "our DFT code", "known_error": "In our tests on 61 crystals, our DFT code and VASP agreed within 0.05 eV on a centre and 1 point on a share nine times in ten, but another choice of orbitals often changes a share by 10 to 60% of itself, and typically moves a centre by 0.1 eV, or by 0.3 for an early metal's d and 0.7 for a metal's p."}, "notes": ["Our DFT code projects the states on free atoms' orbitals, made orthogonal by Löwdin's method, and our own script averages over energy, so counts and shares are approximate.", "A shell's centre is the mean energy of the middle 80% of its filled states, over all its element's atoms, and its marks are the means around their 10% and 90% points. Its count includes its share of the bonds, so a formally empty shell has one too.", "Energies are from the Fermi level, and states are counted down to −17 eV. A shell may have gaps between its marks, so its centre is a mean and needn't be a level. Weight in a distant band can pull a mark far out, and the centre too.", "Densities of states are of both spins, and are converged to about 5%, except beside narrow peaks and in dips. Those at the Fermi level are averaged over about 0.1 eV, so beside a steep edge they take in its tail.", "The rest of the states lies in shells that aren't named, such as most elements' outer s, or in no orbital, as between the atoms. Most metals' empty p shells aren't projected on, so their neighbours' counts and shares take in part of that weight."], "structure": {"cell": {"a": 7.535, "c": 5.273}, "sites": [["Ti", "4d", "1/3", "2/3", 0], ["Ti", "6g", 0.226, 0, 0.25], ["Ge", "6g", 0.5953, 0, 0.25], ["C", "2b", 0, 0, 0]], "relaxed_in": "r²SCAN", "starting_structure": "a guess, made by putting other elements into another crystal's structure, and relaxing or resizing it with learned potentials"}, "values": {"filled_shells": {"Ti 3d": {"electrons_per_atom": 2.9, "centre_eV": -2.0, "lower_mark_eV": -5.9, "upper_mark_eV": -0.3}, "Ge 4s": {"electrons_per_atom": 1.4, "centre_eV": -9.12, "lower_mark_eV": -10.5, "upper_mark_eV": -5.9}, "Ge 4p": {"electrons_per_atom": 3.2, "centre_eV": -3.09, "lower_mark_eV": -5.7, "upper_mark_eV": -1.4}, "C 2p": {"electrons_per_atom": 3.3, "centre_eV": -3.6, "lower_mark_eV": -5.3, "upper_mark_eV": -1.6}}, "states_at_the_fermi_level_per_eV_per_atom": 0.63, "mean_states_per_eV_per_atom_in_ranges_from_the_fermi_level": {"−1.5 to 0 eV": 0.64, "−0.3 to 0 eV": 0.6, "0 to 0.3 eV": 0.52, "0 to 1.5 eV": 0.61}, "shares_at_the_fermi_level_percent": {"Ti 3d": 87, "Ge 4p": 6, "C 2p": 2, "the rest": 5}, "states_at_the_fermi_level_per_eV_per_atom_of_its_element": {"Ti 3d": 1.0, "Ge 4s": 0.004, "Ge 4p": 0.11, "C 2p": 0.12}}, "ground_state": {"method": "r²SCAN", "program": "our DFT code", "energy_above_hull_meV_per_atom": 0, "magnetic_order": "none"}, "notes_on_the_results": {"notes": ["Within 1.5 eV of the Fermi level the density of states, per eV and atom and averaged over about 0.1 eV, is highest (1.03) at the upper end of that range. Within 1.5 eV of the Fermi level it is lowest (0.35) at +0.40 eV."]}, "run_times": {"this_property": ["Our DFT code, r²SCAN single point with density of states (18 atoms, 252 k-points, 1,300-point k-mesh for the density of states): 23 s on 16 vCPUs (AMD EPYC)."]}}